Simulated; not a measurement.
{"interface": "coincidence interface of C54 TiSi2(001) with Si-terminated 3C-SiC(111)", "series": ["Clean interfaces of C54 TiSi2(001) with liners and caps", "Clean interfaces of conductors with Si-terminated 3C-SiC(111)"], "method": "Plane-wave PAW r²SCAN in our DFT code, at 0 K, with a smooth cutoff centred on 390 eV. The cell is a superlattice of 119 atoms and 59 Å², with no vacuum. The wire, TiSi2, has its own lattice, and its partner is strained to fit. The atoms and the period were relaxed with 3×3 k-points in the plane and 0.25 eV of Gaussian smearing. The works are from single points with 5×5 k-points and 0.2 eV, extrapolated to no smearing, each with a search for lower electronic states, magnetic ones included. The superlattice's k-points are staggered along z on purpose, for which our DFT code can warn of an asymmetric mesh. A parted cell has 13 Å of vacuum and a dipole correction, and was shaken and relaxed, with the atoms at the superlattice's second interface held. No reconstruction of a bare face was searched for. r²SCAN+rVV10, PBEsol and RPBE are single points on those structures, scaled to their own volumes of TiSi2.", "search": "The learned potentials PET-MAD-XS and PET-MAD proposed forms of a slab, in three independent searches. They made 84 relaxations and 176 short anneals, over translations of one crystal and over the number of TiSi2 formula units at the interface. DFT's low forms then had 16 anneals of 20 ps on another learned potential. The orientation and the partner's termination were chosen, and not searched. The interface was kept sharp, so mixing and reaction weren't tried. The wire's termination was chosen too, and it kept its formula, though a real interface may be richer in one of its elements. r²SCAN relaxed 17 of the forms. The lowest (on the finer mesh, where several were close), or a more symmetric one within 0.03 eV of it, was closed into the superlattice, whose second interface is as cut. That was relaxed again when shaken. Nothing there was over 0.05 eV lower.", "known_errors": "On the same structures of nine interfaces with small repeats and no magnetic metal, two of them with compound wires, VASP's r²SCAN (with rVV10 for one), on other k-points, gave works of separation within 0.05 J/m², and within 1.4%, of our DFT code's. In 12 interfaces with elemental wires that were drawn at random, and in five on SiO2, further anneals of twice the length, from another seed, found no form over 0.05 eV lower. No conductor's thickness was tested. A real liner is often amorphous, off its formula, oxidised or mixed with the wire, and a small cell has no widely spaced misfit dislocations.", "lab_check": "This sort missed its lab check, of works of adhesion. Differences between pairs were off by 1.35 J/m², or 143% of their measured size. Ours was the weakest of the one to three interfaces that we calculated for a pair. Those are at 0 K, and their bare faces can be far more reactive than real ones, while most measurements were made hot.", "doubts": ["Some of these results are doubtful; see the notes after them."], "works": {"about": "The work of adhesion parts the two materials, and leaves a perfect face of TiSi2, for which any atoms come from or go to its bulk. Where the interface had moved the partner's atoms far, its face was also relaxed as cut, and the lower one counts. The work of separation leaves each face with the atoms that it had at the interface, in the nearest minimum, which needn't be their lowest. The last work parts the wire itself, and leaves its 9 nearest atoms in the cell on the partner, in the nearest minimum.", "work_of_adhesion_J_m2": {"r²SCAN": 2.8, "r²SCAN+rVV10": 3.23, "PBEsol": 3.27, "RPBE": 2.49}, "work_of_separation_J_m2": {"r²SCAN": 2.83, "r²SCAN+rVV10": 3.27, "PBEsol": 3.36, "RPBE": 2.53}, "work_of_parting_within_the_wire_J_m2": {"r²SCAN": 2.85, "r²SCAN+rVV10": 3.3, "PBEsol": 3.23, "RPBE": 2.45}, "weaker_cut_by_the_works_of_separation_and_of_parting": {"neither, within 0.05 J/m²": ["r²SCAN", "r²SCAN+rVV10"], "within the wire": ["PBEsol", "RPBE"]}}, "r²SCAN": {"surface_cells_of_wire_and_partner": [3, 7], "angle_between_their_shortest_lattice_vectors_deg": 10.7, "wire_strain_percent": 0, "partner_principal_strains_percent": [1.6, 1.0], "wire_thickness_A": 14.9, "partner_thickness_A": 10.3, "wire_atoms_in_a_full_layer": 9, "wire_atoms_added_at_the_interface": 0, "wires_outer_layers": [{"atoms": 9, "spacing_from_the_partners_first_layer_A": 2.26}], "pairs_across_the_interface": {"Si-C": {"shortest_A": 3.11}, "Si-Si": {"shortest_A": 2.36, "within_2.66_A": {"pairs_per_nm2": 10.2, "mean_A": 2.51}}, "Ti-C": {"shortest_A": 2.49, "within_2.83_A": {"pairs_per_nm2": 3.4, "mean_A": 2.57}}, "Ti-Si": {"shortest_A": 2.61, "within_3.25_A": {"pairs_per_nm2": 15.3, "mean_A": 2.81}}}, "layers": {"the wire's first layer": {"Si": {"atoms": 6, "bader_charge_e": -0.54, "range_of_heights_A": 0.33}, "Ti": {"atoms": 3, "bader_charge_e": 1.21, "range_of_heights_A": 0.37}}, "the partner's first layer": {"Si": {"atoms": 7, "bader_charge_e": 2.01, "range_of_heights_A": 0.12}}, "the wire's middle": {"Si": {"atoms": 6, "bader_charge_e": -0.61}, "Ti": {"atoms": 3, "bader_charge_e": 1.24}}, "the partner's middle": {"C": {"atoms": 14, "bader_charge_e": -2.86}, "Si": {"atoms": 14, "bader_charge_e": 2.86}}}, "work_functions_of_the_bare_faces_eV": {"wire": 3.68}, "sum_of_the_sizes_of_the_atoms_moments_muB": {"joined": 0.0, "parted between the materials": 8.0, "parted within the wire": 2.1}, "with_more_or_fewer_of_the_wires_atoms": {"about": "These are on the relaxations' mesh, with atoms taken from or given to bulk TiSi2. The search's slabs have only about 8 Å of the wire, with a free face, and could slide and rebuild.", "lowest_slab_found_by_atoms_added_eV": {"0": 0.0, "+3": 1.25, "+6": 0.61, "+12": 2.19}}}, "structure": {"about": "The superlattice's repeat, relaxed in r²SCAN, in Å. The interface is at z = 12.59, with the wire below it, and x is the wire's [110].", "cell": [[7.115, 4.132, 0.0], [-7.158, 4.132, 0.0], [-0.29, -1.287, 25.18]], "atoms": ["Ti 0.061 4.490 0.625", "Ti 4.743 4.508 0.741", "Si -2.323 2.999 0.743", "Ti -4.609 4.465 0.745", "Si 2.476 5.960 0.758", "Si 0.121 1.752 0.778", "Si 0.006 7.229 0.801", "Si 2.392 3.066 0.895", "Si -2.274 5.919 0.895", "Si 0.030 3.105 2.862", "Si 0.096 5.866 2.873", "Ti -2.312 4.455 2.909", "Si -2.246 1.736 2.918", "Si -4.732 3.100 2.919", "Ti 0.091 0.355 2.920", "Ti 2.437 4.518 2.922", "Si 2.476 1.717 2.926", "Si 4.814 3.130 2.928", "Ti 1.254 2.417 5.026", "Si -1.134 1.015 5.026", "Si -1.076 3.837 5.027", "Ti -1.128 6.541 5.032", "Ti -3.488 2.430 5.044", "Si 3.649 3.801 5.045", "Si -5.840 3.790 5.047", "Si -3.530 5.163 5.050", "Si 1.209 5.160 5.059", "Ti -1.122 2.417 7.117", "Si 3.604 5.162 7.143", "Si 1.284 3.803 7.150", "Si 1.257 0.991 7.150", "Si 6.061 3.815 7.152", "Si -1.198 5.154 7.179", "Si -3.496 3.828 7.191", "Ti 3.652 2.428 7.197", "Ti 1.217 6.546 7.238", "Si 0.177 1.839 9.148", "Ti 4.815 4.468 9.233", "Si -2.323 3.033 9.244", "Ti 0.083 4.465 9.291", "Si 2.496 5.810 9.319", "Si 2.393 3.087 9.354", "Si -2.302 5.921 9.392", "Ti -4.712 4.478 9.408", "Si -0.103 7.181 9.428", "Si 0.449 0.556 11.185", "Si -2.474 1.623 11.367", "Ti -2.257 4.333 11.388", "Si 3.073 1.981 11.408", "Si 0.047 3.079 11.410", "Si -4.451 2.965 11.499", "Si 0.086 5.654 11.513", "Ti 2.358 4.425 11.621", "Ti 5.387 3.293 11.762", "Si 2.044 2.306 13.661", "Si 4.077 4.741 13.696", "Si 0.026 -0.042 13.697", "Si -1.039 2.960 13.700", "Si -2.111 5.747 13.728", "Si -4.128 3.488 13.773", "Si 0.921 5.319 13.777", "C 5.404 3.470 14.244", "C 2.344 4.116 14.257", "C 0.321 1.736 14.301", "C -2.728 2.339 14.381", "C -5.825 2.922 14.409", "C -3.809 5.259 14.410", "C -0.714 4.676 14.441", "Si 5.398 3.491 16.195", "Si 2.337 4.099 16.204", "Si 0.315 1.729 16.220", "Si -2.747 2.324 16.256", "Si -3.799 5.270 16.272", "Si -5.825 2.919 16.275", "Si -0.732 4.679 16.289", "C -1.386 1.127 16.833", "C 3.700 2.924 16.835", "C 0.646 3.498 16.849", "C -4.452 1.723 16.857", "C -0.409 6.461 16.870", "C 1.665 0.554 16.885", "C -2.434 4.091 16.891", "Si -1.393 1.130 18.740", "Si 0.635 3.491 18.740", "Si 3.698 2.917 18.746", "Si -0.413 6.466 18.752", "Si -4.446 1.723 18.754", "Si -2.441 4.091 18.769", "Si 1.670 0.555 18.770", "C -1.078 2.901 19.351", "C 0.961 5.272 19.357", "C 1.993 2.338 19.365", "C -2.094 5.872 19.366", "C -0.029 -0.034 19.374", "C -4.134 3.480 19.389", "C 4.032 4.675 19.390", "Si 0.956 5.280 21.221", "Si -1.060 2.913 21.237", "Si -0.024 -0.039 21.256", "Si 2.013 2.316 21.264", "Si -2.120 5.855 21.264", "Si -4.133 3.515 21.300", "Si 4.022 4.667 21.301", "C 3.356 1.147 21.791", "C -0.731 4.649 21.858", "C 0.277 1.771 21.862", "C 5.426 3.492 21.930", "C 2.333 4.121 21.936", "C -2.760 2.281 21.937", "C -5.852 2.922 21.937", "Ti -1.344 1.059 23.666", "Si -1.376 4.418 23.725", "Si 0.933 2.021 23.757", "Ti 0.907 5.341 23.764", "Si 1.046 -0.406 23.824", "Si 2.775 3.618 23.831", "Si 5.710 2.688 23.832", "Si -3.173 2.805 23.844", "Ti 3.352 1.139 23.972"]}, "notes_on_the_results": {"doubts": ["For the parted cell our DFT code warned of changed_order (in r²SCAN, r²SCAN+rVV10, PBEsol and RPBE) and unconfirmed_state (in r²SCAN, r²SCAN+rVV10, PBEsol and RPBE).", "For the cell that is parted in the wire our DFT code warned of lost_moment (in PBEsol).", "For the parted cell with a perfect face our DFT code warned of changed_order (in r²SCAN, r²SCAN+rVV10, PBEsol and RPBE) and unconfirmed_state (in r²SCAN, r²SCAN+rVV10, PBEsol and RPBE)."]}, "run_times": ["search for the interface's forms with the learned potentials PET-MAD-XS and PET-MAD, 3 runs (92 atoms): 491 to 1,001 s each on 16 vCPUs (AMD EPYC).", "r²SCAN relaxation of a bulk crystal, in our DFT code, 2 runs (8 to 24 atoms): 9 to 74 s each on 8 vCPUs (AMD EPYC).", "r²SCAN relaxation, in our DFT code, 25 runs (89 to 119 atoms): 8 to 26 s each on one H200.", "r²SCAN relaxation, in our DFT code (92 atoms): 13 s on one H100.", "anneals by molecular dynamics, and relaxations with a learned potential, and not DFT, 4 runs (89 to 101 atoms): 367 to 511 s each on one shared H100.", "r²SCAN single point, in our DFT code, 10 runs (92 to 119 atoms): 7 to 104 s each on one H200.", "search for the second interface's translation with the learned potential PET-MAD (119 atoms): 138 s on 8 vCPUs (AMD EPYC).", "r²SCAN single point, in our DFT code (119 atoms): 25 s on one H100.", "r²SCAN+rVV10 relaxation of a bulk crystal, in our DFT code (24 atoms): 92 s on 8 vCPUs (AMD EPYC).", "r²SCAN+rVV10 single point, in our DFT code, 3 runs (119 atoms): 22 to 54 s each on one H200.", "PBEsol relaxation of a bulk crystal, in our DFT code (24 atoms): 70 s on 8 vCPUs (AMD EPYC).", "PBEsol single point, in our DFT code, 3 runs (119 atoms): 15 to 34 s each on one H200.", "RPBE relaxation of a bulk crystal, in our DFT code (24 atoms): 81 s on 8 vCPUs (AMD EPYC).", "RPBE single point, in our DFT code, 4 runs (119 atoms): 16 to 38 s each on one H200.", "r²SCAN+rVV10 single point, in our DFT code (119 atoms): 68 s on one H100.", "PBEsol single point, in our DFT code (119 atoms): 32 s on one H100."]}